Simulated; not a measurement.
{"formula": "YTh3O8", "space_group": "C2/m", "property": "band gap", "method": {"name": "HSE06, without phonons or spin–orbit coupling, but for the values that name the coupling", "program": "dft", "known_error": "We have no test on such magnets, and in our tests on 44 magnetic insulators of 3d metals HSE06 missed the measured gap by 0.7 eV on average."}, "notes": ["The least direct gap is taken within one spin.", "HSE06's band edges were sought on its k-mesh, at points where the ground state's bands lie at or near their edges, and where its own levels pointed to a narrower gap. So a place that symmetry doesn't fix is usually taken from those bands, and is only rough.", "That is with the moments along c, and is only an estimate, since a magnet's band edges may be other states in the two methods.", "Coordinates of k are in the reciprocal axes of the conventional cell.", "The remaining notes are on the crystal's structure and ground state.", "r²SCAN can choose the wrong magnetic order, or give one to a crystal that really has none."], "caution": "The crystal's structure or ground state is in some doubt; see the notes after the results.", "values": {"band_gap_eV": 1.88, "gap_type": "indirect", "valence_top_at": "near k = (0.83, 0.24, −0.23)", "conduction_bottom_at": "zone-boundary point k = (0.5, 0.5, 0)", "least_direct_gap_eV": 2.05, "least_direct_gap_at": "zone-boundary point k = (0.5, 0.5, −0.5)", "band_gap_with_spin_orbit_eV": 1.85, "sizes_of_the_largest_moments_within_atomic_spheres_μB": {"O": 0.46}}, "structure": {"cell": {"a": 6.756, "b": 3.993, "c": 13.01, "beta": 101.85}, "sites": [["Y", "2a", 0, 0, 0], ["Th", "2d", 0, 0.5, 0.5], ["Th", "4i", 0.2702, 0, 0.7549], ["O", "4i", 0.0394, 0, 0.1818], ["O", "4i", 0.1917, 0, 0.564], ["O", "4i", 0.3344, 0, 0.9466], ["O", "4i", 0.4219, 0, 0.3093]], "relaxed_in": "r²SCAN", "starting_structure": "a guess, made by putting other elements into another crystal's structure, and relaxing or resizing it with learned potentials"}, "ground_state": {"method": "r²SCAN", "program": "dft", "energy_above_hull_meV_per_atom": 74, "band_gap_eV": 0.79, "band_gap_with_spin_orbit_eV": 0.77, "magnetic_order": "ferromagnetic", "kind_of_order_is_decided_in_this_method": false}, "notes_on_the_results": {"notes": ["Both edges belong to the minority spin.", "The gap with spin–orbit coupling is HSE06's, less the 0.03 eV that the coupling takes from the gap in r²SCAN on this structure.", "The remaining notes are on the crystal's structure and ground state.", "The crystal's relaxation began in space group R-3m with 12 atoms in the primitive cell, and didn't keep that symmetry.", "The magnetic order is undecided, since an order that lay near or below parallel spins in rougher runs has no final run on this structure."]}, "run_times": {"this_property": ["HSE06 single point with band energies (12 atoms, 42 k-points, bands at 9 k-points, spin-polarised): 30 s on 16 vCPUs (Intel Xeon)."]}}